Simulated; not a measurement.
{"material": "Fd-3m YRh₂(100) on P-43m Cu₃VS₄(100)", "family": "metals on semiconductors and insulators", "design": {"substrate": "Cu3VS4", "film": "YRh2", "fit": 1}, "method": "One abrupt interface between two stoichiometric slabs in vacuum, at 0 K, with the film strained to the substrate. Indices are on the axes of each space group's standard setting. Each crystal was relaxed beforehand in r²SCAN+rVV10 in VASP. The learned potential PET-MAD ranked its faces and endings, and with D3 chose the arrangement, and but for magnetic metals and some other magnets set the film's thinning and inner displacements and each slab's far face, which DFT holds as they are. r²SCAN+rVV10 in our DFT code (PAW, 480 eV, dipole correction) relaxed up to 6 Å on each side of the interface, and the same atoms of each slab alone, for up to three pairs of endings. The values are those of the pair with the highest work of separation less the cost of its two cuts, which is the potential's less what the bare slabs gain in DFT. That pair's bare substrate is then looked up in a table, made once beforehand, of the slabs that this library's calculations relaxed for the same cut of that face. The lowest in the same cell and on the same k-mesh is taken, unless one on another mesh, or in a smaller cell that tiles this one, is clearly lower. Any with more paired anions is passed over. The table's slab is run as it stands, in this cell and on this k-mesh, and here it's 0.25 J/m² lower than the search's own. So the work of separation, the substrate's bare levels and the dipole are that slab's. The bare film is the search's own, and may not be its lowest. The field that carries the joined cell's band edges to the interface is still fitted with the search's own slab. Band edges are those of the unstrained bulk crystals in HSE06, plus any spin–orbit shift, lined up by the atoms' potentials in each slab's middle, and followed to the interface along any field there. The spin–orbit shifts of Cu₃VS₄ are from r²SCAN in VASP.", "check_against_measurements": {"summary": "The barriers were compared with published measurements on 249 pairs, whatever face was measured and with a pair's two barriers related by its measured gap, and were 0.45 eV off for electrons and 0.53 for holes (root mean square), with the largest misses on wide gaps. Their differences between two substrates under one metal beat predicting none, though for electrons only narrowly without the gaps of over 5 eV, but those between two metals on one substrate didn't: they were 0.44 eV off against 0.38, though 70% of those measured at 0.2 eV or more had the right sign. The works were compared with those of 62 pairs, mostly from liquid drops on ceramics or glass and then raised by 28% (the median by which the solid metals' calculated surface energies exceed their liquids' measured surface tensions), and were 0.76 J/m² too high on average, most of all on nitrides, SiC and diamond, and their differences were worse than predicting none (1.04 against 0.54 J/m²). The dipole is unchecked. Where two metals' barriers were calculated to differ by 0.65 eV or more, the measured difference was typically a third of that, so a ranking of metals is the calculation's, and may not hold in real contacts. The 25 electron barriers that were calculated at 0.6 eV or less, with 1.5 eV or more for holes, were 0.5 eV too low on average. About a fifth of the library was added after this comparison: most of its magnets, ordered alloys and semimetals, every crystal of over 24 atoms, and those with Pr, Nd or a noble gas. Eleven electron barriers with those metals, seven of them Cr's, were then 0.77 eV off, or 0.43 without Cr on BN, which was 2.2 eV too low. Three more were stopped unfinished.", "properties": {"electron barrier": {"bar": "missed, with an error in a change of substrate of 0.63 eV, against a bar of 0.40 and 1.31 for predicting no change", "least_change_taken_as_resolved": "0.65 eV"}, "hole barrier": {"bar": "missed, with an error in a change of substrate of 0.80 eV, against a bar of 0.40 and 1.71 for predicting no change", "least_change_taken_as_resolved": "0.8 eV"}}, "failed": {"a barrier's change between two metals on one substrate": "an error of 0.44 eV, against a bar of 0.40 and 0.38 for predicting no change", "work of separation": "an error in a change of 1.04 J/m², against a bar of 0.45 and 0.54 for predicting no change"}}, "known_limit": "Against measurements of liquid metals on crystals with a gap, this method's works of separation did worse than predicting no change. They are those of ideal, clean faces, and can be many times the measured ones, above all on diamond, SiC and nitrides.", "warnings": ["Nothing tests how far the two crystals would react in time, or whether this interface could be grown. Other faces, endings or oxygen contents can give very different values."], "caution": "Some of these results are doubtful; see the notes after them.", "substrate": {"formula": "Cu3VS4", "space_group": "P-43m", "lattice_lengths_A": [5.342, 5.342, 5.342], "face": "(100)", "cells_in_the_ending": 2, "outer_planes_before_relaxing": "Cu, S₄ at 1.4 Å, Cu₄V₂ at 2.7 Å", "on_the_relaxed_bare_face": "each element's outermost atom lies at a depth of 0.0 Å for S, 1.2 Å for Cu and 1.3 Å for V", "hse06_gap_eV": 2.0, "r2scan_rvv10_gap_without_spin_orbit_coupling_eV": 1.19, "spin_orbit_coupling_included": true, "bare_ionisation_energy_eV": 6.42, "bare_electron_affinity_eV": 4.42}, "film": {"formula": "YRh2", "space_group": "Fd-3m", "lattice_lengths_A": [7.482, 7.482, 7.482], "face": "(100)", "cells_in_the_ending": 1, "outer_planes_before_relaxing": "Rh₂, Y at 0.9 Å, Rh₂ at 1.9 Å, Y at 2.8 Å", "on_the_relaxed_bare_face": "each element's outermost atom lies at a depth of 0.0 Å for Rh and 0.6 Å for Y", "note": "The lattice lengths are the unstrained crystal's, and the bare levels the strained film's.", "bare_work_function_eV": 4.35}, "fit": "2 cells of YRh₂(100) on 2 of Cu₃VS₄(100), with [010] along [011], in 57.1 Å² and 122 atoms; the film is strained by +1.0% and +1.0% in the plane and −1.2% along its normal", "values": {"electron_barrier_eV": 0.8, "hole_barrier_eV": 1.2, "work_of_separation_J_per_m2": 1.86, "shortest_distance_across_A": 2.27, "interface_dipole_eV": -0.87}, "standard_errors": {"electron_barrier_eV": 0.14, "hole_barrier_eV": 0.14, "work_of_separation_J_per_m2": 0.03, "shortest_distance_across_A": 0.02, "interface_dipole_eV": 0.46}, "definitions": {"electron_barrier_eV": "The substrate's conduction edge less the Fermi level.", "hole_barrier_eV": "The Fermi level less the substrate's valence edge.", "work_of_separation_J_per_m2": "The energy to part the interface into two relaxed slabs, with the film still strained.", "shortest_distance_across_A": "The shortest distance between an atom of the substrate and one of the film.", "interface_dipole_eV": "How far joining raises the film's levels against the substrate's, from where a common vacuum level puts them.", "standard_errors": "Rough allowances for tied endings or joined cells, a field in a slab, charge in r²SCAN's bands or a semimetal's gap on the k-mesh. They aren't statistical, and leave out the method's own error."}, "search": ["the learned potential PET-MAD, with D3's dispersion, relaxed 30 placings of 3 pairs of endings, and has a work of separation of 2.36 J/m² for this one, against its own bare slabs", "Cu₃VS₄(100) is made neutral by a partly filled outer plane, and ends, before relaxing and in 2 cells of its face, in Cu, S₄ at 1.4 Å, Cu₄V₂ at 2.7 Å", "YRh₂ ends, before relaxing and in one cell of its face, in Rh₂, Y at 0.9 Å, Rh₂ at 1.9 Å, Y at 2.8 Å"], "other_endings": ["with YRh₂ ending in Y, Rh₂ at 0.9 Å, Y at 1.9 Å, Rh₂ at 2.8 Å, the search's own cells rank 0.04 J/m² behind in the same DFT, and that pair was taken no further", "with YRh₂ ending in Rh, Y at 0.9 Å, Rh₂ at 1.9 Å, Y at 2.8 Å (the cut goes through a plane of Rh₂, and leaves it partly filled, with Rh), the search's own cells rank 0.08 J/m² behind in the same DFT, and that pair was taken no further", "another pair of endings ties with the first, in this ranking or in the potential's alone, so its values could have come first"], "bonding": "shortest distance across 2.27 Å (Rh–S, the film's atom first); contacts within 1.17 times their covalent radii and 0.7 Å of both atoms' shortest: Rh–S 7.0 per nm² at 2.27–2.29 Å, Rh–Cu 7.0 per nm² at 2.59–2.83 Å, Y–S 3.5 per nm² at 2.91–2.92 Å, Y–Cu 3.5 per nm² at 3.07 Å", "structure": {"cell_A": [[5.342, 5.342, 0.0], [-5.342, 5.342, 0.0], [0.0, 0.0, 51.84]], "symbols": "Cu S S S S Cu Cu V Cu Cu V S S S S Cu Cu S S S S Cu Cu V Cu Cu V S S S S Cu Cu S S S S Cu Cu V Cu Cu V S S S S Cu Cu S S S S Cu Cu V Cu Cu V S S S S Cu Cu S S S S Cu Cu V Cu Cu V S S S S Cu Y Rh Rh Y Rh Rh Y Rh Rh Y Rh Rh Y Rh Rh Y Rh Rh Y Rh Rh Y Rh Rh Y Rh Rh Y Rh Rh Y Rh Rh Y Rh Rh Y Rh Rh Y Rh Rh", "substrate_atoms": 80, "positions_from_the_learned_potential_A": [[2.66, 2.67, 6.61], [-1.38, 9.3, 7.77], [1.37, 1.37, 7.77], [-1.42, 3.92, 7.74], [1.41, 6.75, 7.74], [0.0, 7.97, 9.04], [2.63, 5.35, 9.04], [-2.67, 8.01, 9.09], [-0.01, 2.7, 9.03], [-2.64, 5.33, 9.03], [2.67, 8.01, 8.98], [1.4, 3.94, 10.33], [-1.41, 6.74, 10.33], [1.4, 9.28, 10.29], [3.94, 6.74, 10.29], [2.67, 2.67, 11.73], [-2.67, 2.67, 11.69], [3.95, 3.95, 13.11], [1.4, 1.4, 13.11], [-1.4, 3.95, 13.11], [1.4, 6.74, 13.11], [-0.0, 8.01, 14.38], [2.67, 5.34, 14.38], [2.67, 2.67, 14.38], [0.0, 2.67, 14.38], [-2.67, 5.34, 14.38], [-2.67, 2.67, 14.38], [1.4, 3.95, 15.66], [-1.4, 6.74, 15.66], [-3.95, 3.95, 15.66], [3.95, 6.74, 15.66], [2.67, 2.67, 17.06], [-2.67, 2.67, 17.06], [3.95, 3.95, 18.45], [1.4, 1.4, 18.45], [-1.4, 3.95, 18.45], [1.4, 6.74, 18.45], [-0.0, 8.01, 19.73], [2.67, 5.34, 19.73], [2.67, 2.67, 19.73], [0.0, 2.67, 19.73], [-2.67, 5.34, 19.73], [-2.67, 2.67, 19.73], [1.4, 3.95, 21.0], [-1.4, 6.74, 21.0], [-3.95, 3.95, 21.0], [3.95, 6.74, 21.0], [2.67, 2.67, 22.4], [-2.67, 2.67, 22.4], [3.95, 3.95, 23.79], [1.4, 1.4, 23.79], [-1.4, 3.95, 23.79], [1.4, 6.74, 23.79], [-0.0, 8.01, 25.07], [2.67, 5.34, 25.07], [2.67, 2.67, 25.07], [0.0, 2.67, 25.07], [-2.67, 5.34, 25.07], [-2.67, 2.67, 25.07], [1.4, 3.95, 26.34], [-1.4, 6.74, 26.34], [-3.95, 3.95, 26.34], [3.95, 6.74, 26.34], [-2.67, 8.01, 27.75], [-2.67, 2.68, 27.74], [-1.39, 9.28, 29.15], [1.4, 1.42, 29.15], [-1.45, 4.01, 29.11], [1.46, 6.68, 29.12], [-0.0, 7.91, 30.28], [2.74, 5.35, 30.43], [2.67, 2.68, 30.46], [0.01, 2.79, 30.29], [-2.73, 5.34, 30.42], [-2.67, 2.68, 30.39], [1.37, 3.97, 31.69], [-1.36, 6.72, 31.68], [1.28, 9.23, 31.65], [-1.28, 1.48, 31.65], [2.63, 8.0, 33.08], [-2.7, 5.35, 45.23], [1.23, 8.02, 44.46], [-1.28, 2.69, 44.46], [5.31, 5.36, 43.4], [-2.7, 4.01, 42.7], [2.65, 6.7, 42.7], [-0.03, 8.03, 41.67], [-1.38, 5.36, 40.8], [-4.02, 5.36, 40.8], [2.64, 8.03, 39.86], [-0.03, 6.69, 38.94], [-0.03, 9.36, 38.94], [-2.69, 5.36, 37.99], [1.28, 8.03, 37.09], [-1.32, 2.68, 37.09], [5.31, 5.35, 36.11], [-2.61, 3.99, 35.3], [2.56, 6.71, 35.31], [-0.3, 8.05, 33.97], [-1.37, 5.3, 33.47], [-4.04, 5.21, 33.5], [2.64, 5.35, 45.23], [1.23, 2.68, 44.46], [-1.28, 8.03, 44.46], [-0.03, 5.36, 43.4], [2.64, 4.01, 42.7], [-2.7, 6.7, 42.7], [-0.03, 2.69, 41.67], [3.97, 5.36, 40.8], [1.32, 5.36, 40.8], [2.64, 2.69, 39.86], [-0.03, 1.35, 38.94], [-0.03, 4.02, 38.94], [2.64, 5.35, 38.0], [1.28, 2.68, 37.05], [-1.33, 8.04, 37.04], [-0.03, 5.36, 36.08], [2.69, 4.05, 35.25], [-2.75, 6.66, 35.25], [0.23, 2.67, 33.97], [3.99, 5.5, 33.5], [1.32, 5.42, 33.47]], "relaxed_positions_A": [[2.66, 2.67, 6.61], [-1.38, 9.3, 7.77], [1.37, 1.37, 7.77], [-1.42, 3.92, 7.74], [1.41, 6.75, 7.74], [0.0, 7.97, 9.04], [2.63, 5.35, 9.04], [-2.67, 8.01, 9.09], [-0.01, 2.7, 9.03], [-2.64, 5.33, 9.03], [2.67, 8.01, 8.98], [1.4, 3.94, 10.33], [-1.41, 6.74, 10.33], [1.4, 9.28, 10.29], [3.94, 6.74, 10.29], [2.67, 2.67, 11.73], [-2.67, 2.67, 11.69], [3.95, 3.95, 13.11], [1.4, 1.4, 13.11], [-1.4, 3.95, 13.11], [1.4, 6.74, 13.11], [0.0, 8.01, 14.38], [2.67, 5.34, 14.38], [2.67, 2.67, 14.38], [0.0, 2.67, 14.38], [-2.67, 5.34, 14.38], [-2.67, 2.67, 14.38], [1.4, 3.95, 15.66], [-1.4, 6.74, 15.66], [-3.95, 3.95, 15.66], [3.95, 6.74, 15.66], [2.67, 2.67, 17.06], [-2.67, 2.67, 17.06], [3.95, 3.95, 18.45], [1.4, 1.4, 18.45], [-1.4, 3.95, 18.45], [1.4, 6.74, 18.45], [0.0, 8.01, 19.73], [2.67, 5.34, 19.73], [2.67, 2.67, 19.73], [0.0, 2.67, 19.73], [-2.67, 5.34, 19.73], [-2.67, 2.67, 19.73], [1.4, 3.95, 21.0], [-1.4, 6.74, 21.0], [-3.95, 3.95, 21.0], [3.95, 6.74, 21.0], [2.67, 2.67, 22.4], [-2.67, 2.67, 22.4], [3.95, 3.95, 23.79], [1.4, 1.4, 23.79], [-1.4, 3.95, 23.79], [1.4, 6.74, 23.79], [0.0, 8.01, 25.07], [2.67, 5.34, 25.07], [2.67, 2.67, 25.07], [0.0, 2.67, 25.07], [-2.67, 5.34, 25.07], [-2.67, 2.67, 25.07], [1.4, 3.95, 26.34], [-1.4, 6.74, 26.34], [-3.95, 3.95, 26.34], [3.95, 6.74, 26.34], [-2.67, 8.01, 27.75], [-2.67, 2.67, 27.72], [-1.39, 9.27, 29.13], [1.38, 1.42, 29.13], [-1.44, 4.0, 29.09], [1.44, 6.69, 29.09], [-0.01, 7.92, 30.3], [2.73, 5.35, 30.37], [2.67, 2.68, 30.46], [0.0, 2.77, 30.31], [-2.73, 5.35, 30.37], [-2.68, 2.68, 30.39], [1.36, 4.01, 31.65], [-1.36, 6.69, 31.65], [1.29, 9.25, 31.63], [-1.3, 1.45, 31.63], [2.65, 8.01, 33.12], [-2.7, 5.34, 45.27], [1.23, 8.02, 44.5], [-1.28, 2.68, 44.5], [5.32, 5.35, 43.44], [-2.69, 4.0, 42.74], [2.65, 6.7, 42.74], [-0.02, 8.03, 41.71], [-1.37, 5.35, 40.84], [-4.02, 5.35, 40.84], [2.65, 8.02, 39.9], [-0.02, 6.69, 38.98], [-0.03, 9.36, 38.98], [-2.69, 5.37, 38.04], [1.28, 8.02, 37.14], [-1.33, 2.69, 37.14], [5.32, 5.35, 36.14], [-2.62, 3.98, 35.37], [2.57, 6.72, 35.37], [-0.3, 8.04, 33.99], [-1.39, 5.38, 33.52], [-4.02, 5.14, 33.54], [2.65, 5.34, 45.27], [1.23, 2.68, 44.5], [-1.28, 8.02, 44.5], [-0.02, 5.35, 43.44], [2.65, 4.0, 42.74], [-2.69, 6.7, 42.74], [-0.02, 2.68, 41.71], [3.97, 5.35, 40.84], [1.32, 5.35, 40.84], [2.65, 2.68, 39.9], [-0.02, 1.35, 38.98], [-0.03, 4.02, 38.98], [2.64, 5.33, 38.04], [1.28, 2.69, 37.1], [-1.33, 8.02, 37.1], [-0.02, 5.35, 36.1], [2.71, 4.03, 35.32], [-2.76, 6.68, 35.32], [0.25, 2.67, 33.99], [3.97, 5.57, 33.54], [1.34, 5.33, 33.51]], "largest_force_eV_per_A": 0.043}, "notes_on_the_results": {"warnings": ["Cu₃VS₄'s bare levels, and so the dipole, are those of its partly filled plane, and may be far from a real surface's. So may the line-up, where the crystals hardly bond.", "Alone, the slab of Cu₃VS₄ has rearranged, moving an atom of Cu by 3.8 Å. Its bare levels are that slab's, and the work is measured against it.", "The method joins the film to the table's slab again only where under 0.5 J/m² of work is left, so this joined cell is the search's own, and may not be the lowest. A lower one would have a higher work, and could have another line-up and dipole.", "The comparison with measurements had each search's own bare slabs and joined cell, so it doesn't test a work that is found this way."]}, "run_times": ["structure search with the learned potential PET-MAD and D3 (122 atoms): 284 s on 16 vCPUs (AMD EPYC).", "r²SCAN+rVV10 potentials and edges of a bulk crystal in our DFT code (8 atoms): 8 s on 16 vCPUs (AMD EPYC).", "HSE06 band edges of a bulk crystal in our DFT code (8 atoms): 13 s on 16 vCPUs (AMD EPYC).", "r²SCAN+rVV10 relaxation of a slab in our DFT code, 7 runs (42 to 122 atoms): 61 to 380 s each on 16 vCPUs (AMD EPYC, Intel Xeon).", "r²SCAN+rVV10 single point of a slab in our DFT code, 7 runs (42 to 122 atoms): 49 to 739 s each on 16 vCPUs (Intel Xeon).", "r²SCAN+rVV10 single point of the table's slab in our DFT code (80 atoms): 148 s on 16 vCPUs (Intel Xeon).", "HSE06 band edges of Cu₃VS₄, at listed points and over the zone, in our DFT code (8 atoms): 15 s on 16 vCPUs (Intel Xeon)."]}